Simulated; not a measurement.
{"formula": "AgScW2O8", "space_group": "C2/c", "property": "elastic stiffness", "method": {"name": "r²SCAN, from the stresses under strains of about 1% with the atoms relaxed, at 0 K", "program": "dft", "known_error": "In our tests of r²SCAN on semiconductors and insulators without moments, the bulk modulus was typically 6% from the measured one (167 crystals), and the shear modulus 4%, mostly too high (57)."}, "notes": ["The constants are the independent ones, in Voigt's notation, with x along a and y in the plane of a and b.", "The first three moduli are a polycrystal's, as Hill's means of Reuss's and Voigt's bounds, and they give the sound speeds and the Debye temperature. The hydrostatic bulk modulus is a single crystal's, in the limit of zero pressure. The minimum conductivity is Cahill's estimate of what vibrations alone would carry in the same solid fully disordered, at high temperature, and isn't the crystal's.", "An elastically stable crystal can still have unstable vibrations.", "The values leave out spin–orbit coupling.", "The remaining notes are on the crystal's structure and ground state.", "r²SCAN puts Cu's and Ag's filled d levels too high, so such a compound's gap is typically 0.8 to 1.5 eV too narrow, and can close."], "values": {"bulk_modulus_GPa": 128, "shear_modulus_GPa": 44.0, "young_modulus_GPa": 118, "poisson_ratio": 0.35, "elastically_stable": true, "elastic_constants_GPa": {"C11": 179, "C12": 103, "C13": 102, "C22": 166, "C23": 86.4, "C33": 234, "C44": 55.9, "C55": 57.7, "C66": 32.3, "C15": -0.4, "C25": -15.4, "C35": 9.0, "C46": -19.2}, "density_g_per_cm3": 7.29, "hydrostatic_bulk_modulus_GPa": 126, "bulk_modulus_bounds_GPa": [126, 129], "shear_modulus_bounds_GPa": [39.6, 48.4], "universal_anisotropy_index": 1.1, "bulk_over_shear_modulus": 2.9, "young_moduli_along_x_y_z_GPa": [103, 97.7, 166], "linear_compressibilities_along_x_y_z_per_TPa": [2.47, 3.61, 1.85], "longitudinal_sound_speed_km_per_s": 5.06, "transverse_sound_speed_km_per_s": 2.46, "mean_sound_speed_km_per_s": 2.76, "debye_temperature_K": 356, "minimum_lattice_thermal_conductivity_W_per_m_K": 1.0}, "structure": {"cell": {"a": 9.889, "b": 11.851, "c": 5.044, "beta": 90.28}, "sites": [["Ag", "4e", 0, 0.1498, 0.25], ["Sc", "4e", 0, 0.6675, 0.25], ["W", "8f", 0.246, 0.4111, 0.2594], ["O", "8f", 0.1197, 0.3279, 0.0941], ["O", "8f", 0.135, 0.1932, 0.638], ["O", "8f", 0.138, 0.4387, 0.5722], ["O", "8f", 0.1575, 0.0398, 0.0387]], "relaxed_in": "r²SCAN", "starting_structure": "a guess, made by putting other elements into another crystal's structure, and relaxing or resizing it with learned potentials"}, "ground_state": {"method": "r²SCAN", "program": "dft", "energy_above_hull_meV_per_atom": 0, "magnetic_order": "none"}, "run_times": {"this_property": ["r²SCAN relaxation in a fixed cell for the elastic constants, 9 runs (24 atoms, 64 k-points): from 14 s (5 steps) to 44 s (7 steps) on 16 vCPUs, summing to 4.3 min."]}}